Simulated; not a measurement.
{"material": "I4₁/amd HfSiO₄(101) on I-42d MgSiAs₂(110)", "family": "junctions of semiconductors and insulators", "design": {"substrate": "MgSiAs2", "film": "HfSiO4", "fit": 1}, "method": "One abrupt interface between two stoichiometric slabs in vacuum, at 0 K, with the film strained to the substrate. Each crystal was relaxed beforehand in r²SCAN+rVV10 in VASP. The learned potential PET-MAD ranked its faces and endings, and with D3 chose the arrangement, and but for a ferromagnet set the film's thinning and inner displacements and each slab's far face, which DFT holds as they are. r²SCAN+rVV10 in our DFT code (PAW, 480 eV, dipole correction) relaxed up to 6 Å on each side of the interface, and the same atoms of each slab alone, for up to three pairs of endings. The values are those of the pair with the highest work of separation less what its two cuts cost in the potential. Band edges are those of the unstrained bulk crystals in HSE06, plus any spin–orbit shift from r²SCAN in VASP, lined up by the atoms' potentials in each slab's middle, and followed to the interface along any field there.", "check_against_measurements": {"summary": "The valence offsets were compared with published measurements on 103 pairs, whatever face was measured, and the conduction offsets on 40, many of them derived from measured gaps. They were 0.91 and 0.93 eV off (root mean square). Half of the valence offsets were within 0.38 eV, but 19 missed by over 1 eV, and the worst by 3.9 eV. Sorted afterwards, those with a face that is said to be made neutral by a partly filled plane, or with a warning of a field, did no better than predicting no change, and those with a gap of over 6 eV were about 1.2 eV off. The work and the dipole are unchecked. About a fifth of the library was added after this comparison: most of its magnets, ordered alloys and semimetals, every crystal of over 24 atoms, and those with Pr, Nd or a noble gas.", "properties": {"valence offset": {"bar": "missed, with a mean error in a change of 0.92 eV, against a bar of 0.35 and 1.76 for predicting no change", "least_change_taken_as_resolved": "0.95 eV"}, "conduction offset": {"bar": "missed, with a mean error in a change of 0.70 eV, against a bar of 0.35 and 1.42 for predicting no change", "least_change_taken_as_resolved": "0.95 eV"}}}, "warnings": ["Nothing tests whether the two crystals would react, or whether this interface could be grown. Other faces, endings or oxygen contents can give very different values."], "caution": "Some of these results are doubtful; see the notes after them.", "substrate": {"formula": "MgSiAs2", "space_group": "I-42d", "lattice_lengths_A": [5.901, 5.901, 10.67], "face": "(110)", "cells_in_the_ending": 1, "outer_planes_before_relaxing": "MgSiAs, As at 0.3 Å, MgSiAs at 2.2 Å, As at 2.4 Å", "hse06_gap_eV": 1.76, "spin_orbit_coupling_included": true, "bare_ionisation_energy_eV": 5.51, "bare_electron_affinity_eV": 3.76}, "film": {"formula": "HfSiO4", "space_group": "I4_1/amd", "lattice_lengths_A": [6.557, 6.557, 5.963], "face": "(101)", "cells_in_the_ending": 1, "outer_planes_before_relaxing": "Hf, O₃ at 0.4 Å, SiO at 1.1 Å, SiO at 2.2 Å", "hse06_gap_eV": 7.29, "spin_orbit_coupling_included": true, "bare_ionisation_energy_eV": 7.09, "bare_electron_affinity_eV": -0.2}, "fit": "3 cells of HfSiO₄(101) on 2 of MgSiAs₂(110), with [010] along [1-11], in 89.0 Å² and 268 atoms; the film is strained by +3.3% and −1.2% in the plane and −0.2% along its normal", "values": {"valence_offset_eV": -3.85, "conduction_offset_eV": 1.68, "work_of_separation_J_per_m2": 1.36, "shortest_distance_across_A": 1.82, "interface_dipole_eV": -2.28, "alignment": "straddling (type I), with the lower conduction edge in MgSiAs₂ and the higher valence edge in MgSiAs₂"}, "standard_errors": {}, "definitions": {"valence_offset_eV": "The film's valence edge less the substrate's.", "conduction_offset_eV": "The film's conduction edge less the substrate's.", "work_of_separation_J_per_m2": "The energy to part the interface into two relaxed slabs, with the film still strained.", "shortest_distance_across_A": "The shortest distance between an atom of the substrate and one of the film.", "interface_dipole_eV": "How far joining raises the film's levels against the substrate's, from where a common vacuum level puts them."}, "search": ["the learned potential PET-MAD, with D3's dispersion, relaxed 32 placings, and has a work of separation of 1.41 J/m² for this one", "MgSiAs₂ ends, before relaxing and in one cell of its face, in MgSiAs, As at 0.3 Å, MgSiAs at 2.2 Å, As at 2.4 Å", "HfSiO₄ ends, before relaxing and in one cell of its face, in Hf, O₃ at 0.4 Å, SiO at 1.1 Å, SiO at 2.2 Å"], "other_endings": [], "bonding": "shortest distance across 1.82 Å (O–Si, the film's atom first); contacts within 1.17 times their covalent radii and 0.7 Å of both atoms' shortest: O–Si 1.1 per nm² at 1.82 Å, O–Mg 6.7 per nm² at 1.98–2.16 Å, Hf–As 4.5 per nm² at 2.59–3.16 Å, Si–Mg 1.1 per nm² at 2.68 Å", "structure": {"cell_A": [[6.773, 0.0, 0.0], [-3.263, 13.147, 0.0], [0.0, 0.0, 57.6]], "symbols": "As Mg Si As As Mg Si As As Mg Si As As Mg Si As As Mg Si As As Mg Si As As Mg Si As As Mg Si As As Mg Si As As Mg Si As As Mg Si As As Mg Si As As Mg Si As As Mg Si As As Mg Si As As Mg Si As As Mg Si As As Mg Si As As Mg Si As As Mg Si As As Mg Si As As Mg Si As Hf O O O O Si Si O O O O Hf Hf O O O O Si Si O O O O Hf Hf O O O O Si Si O O O O Hf Hf O O O O Si Si O O O O Hf Hf O O O O Si Si O O O O Hf Hf O O O O Si Si O O O O Hf Hf O O O O Si Si O O O O Hf Hf O O O O Si Si O O O O Hf Hf O O O O Si Si O O O O Hf Hf O O O O Si Si O O O O Hf Hf O O O O Si Si O O O O Hf Hf O O O O Si Si O O O O Hf Hf O O O O Si Si O O O O Hf Hf O O O O Si Si O O O O Hf Hf O O O O Si Si O O O O Hf", "substrate_atoms": 88, "positions_from_the_learned_potential_A": [[2.39, 0.63, 6.79], [2.84, 3.06, 7.58], [-2.77, 13.02, 7.67], [5.25, 4.17, 7.23], [5.78, 0.91, 9.12], [3.32, 0.01, 9.21], [-0.79, 3.27, 9.29], [1.44, 4.01, 9.52], [4.84, 3.98, 11.25], [3.49, 13.14, 11.4], [2.59, 3.29, 11.42], [2.43, 0.93, 11.54], [1.61, 4.23, 13.34], [-0.82, 3.29, 13.49], [3.39, -0.0, 13.49], [5.63, 0.7, 13.64], [2.24, 0.7, 15.42], [2.57, 3.29, 15.58], [0.0, 0.0, 15.58], [5.0, 4.23, 15.73], [5.81, 0.94, 17.51], [1.75, 6.57, 17.66], [-0.82, 3.29, 17.66], [1.43, 3.99, 17.81], [4.81, 3.99, 19.6], [0.0, 0.0, 19.75], [2.57, 3.29, 19.75], [2.43, 0.94, 19.9], [1.61, 4.23, 21.68], [-0.82, 3.29, 21.83], [3.39, -0.0, 21.83], [5.63, 0.7, 21.98], [2.28, 0.6, 23.8], [2.73, 3.18, 23.78], [3.5, 13.12, 23.95], [5.09, 4.27, 24.01], [5.94, 0.92, 25.92], [1.73, 6.76, 25.8], [-0.61, 3.26, 25.82], [1.61, 4.19, 25.9], [5.15, 4.02, 27.78], [-0.24, 2.25, 29.28], [3.03, 3.09, 27.33], [2.1, 1.17, 27.89], [0.76, 7.2, 6.79], [1.21, 9.64, 7.58], [-1.13, 6.44, 7.67], [3.62, 10.74, 7.23], [4.15, 7.48, 9.12], [1.69, 6.58, 9.21], [-2.43, 9.84, 9.29], [-0.2, 10.58, 9.52], [3.21, 10.55, 11.25], [5.12, 6.57, 11.4], [0.96, 9.86, 11.42], [0.8, 7.51, 11.54], [-0.02, 10.8, 13.34], [-2.45, 9.86, 13.49], [1.75, 6.57, 13.49], [4.0, 7.28, 13.64], [0.61, 7.28, 15.42], [0.94, 9.86, 15.58], [-1.63, 6.57, 15.58], [3.37, 10.8, 15.73], [4.18, 7.51, 17.51], [0.12, 13.15, 17.66], [-2.45, 9.86, 17.66], [-0.2, 10.56, 17.81], [3.18, 10.56, 19.6], [-1.63, 6.57, 19.75], [0.94, 9.86, 19.75], [0.8, 7.51, 19.9], [-0.02, 10.8, 21.68], [-2.45, 9.86, 21.83], [1.75, 6.57, 21.83], [4.0, 7.28, 21.98], [0.52, 7.42, 23.66], [0.82, 9.99, 24.1], [5.09, 6.62, 23.98], [3.33, 10.76, 24.08], [4.22, 7.42, 26.02], [0.24, 13.07, 26.06], [4.23, 9.76, 26.04], [-0.35, 10.54, 26.51], [2.85, 10.63, 27.77], [2.82, 6.7, 29.31], [0.9, 9.4, 28.24], [0.58, 7.14, 28.03], [6.43, 0.31, 50.69], [4.4, 0.52, 50.81], [1.68, 0.52, 50.8], [-0.34, 2.31, 50.39], [3.14, 11.51, 50.04], [-0.3, 5.45, 50.12], [-0.33, 2.2, 48.8], [6.43, 0.54, 48.68], [-0.3, 5.32, 48.43], [5.19, 2.85, 48.0], [0.92, 2.85, 48.0], [3.14, 11.79, 47.74], [-0.33, 4.1, 46.64], [-2.39, 13.09, 46.3], [1.9, 13.1, 46.31], [3.12, 10.61, 46.04], [-0.32, 2.28, 45.55], [6.41, 0.66, 45.55], [3.12, 10.45, 44.42], [-0.35, 4.45, 44.42], [6.41, 0.51, 43.92], [1.82, 2.39, 43.62], [4.28, 2.4, 43.64], [-0.34, 2.66, 43.34], [3.13, 12.42, 42.22], [0.9, 3.93, 41.94], [5.2, 3.91, 41.92], [-0.35, 1.43, 41.64], [3.15, 10.63, 41.14], [-0.33, 4.63, 41.14], [6.42, 1.27, 40.02], [3.12, 12.8, 40.02], [-0.33, 4.47, 39.52], [5.2, 1.97, 39.21], [0.89, 1.98, 39.24], [3.13, 11.01, 38.93], [-0.34, 3.24, 37.82], [-2.41, 12.28, 37.54], [1.9, 12.26, 37.52], [-0.31, 5.39, 37.23], [-0.33, 1.45, 36.74], [3.14, 12.97, 36.74], [-0.31, 5.24, 35.61], [-0.36, 3.62, 35.61], [3.15, 12.83, 35.12], [1.8, 1.58, 34.84], [4.28, 1.57, 34.85], [-0.34, 1.82, 34.55], [3.1, 11.59, 33.47], [0.93, 3.08, 33.09], [5.21, 3.07, 33.1], [6.32, 0.56, 32.82], [-0.35, 5.4, 32.35], [-0.32, 3.76, 32.33], [6.39, 0.42, 31.2], [3.1, 11.94, 31.16], [-0.33, 3.65, 30.7], [5.18, 1.07, 30.31], [0.92, 1.13, 30.57], [-0.36, 5.71, 30.23], [-0.26, 9.07, 50.69], [-2.29, 9.28, 50.81], [1.76, 9.29, 50.8], [-0.26, 11.07, 50.39], [-0.29, 7.13, 50.04], [3.04, 1.07, 50.12], [-0.25, 10.97, 48.8], [-0.26, 9.3, 48.68], [3.04, 0.93, 48.43], [-1.5, 11.61, 48.0], [1.0, 11.61, 48.0], [-0.29, 7.41, 47.74], [-0.25, 12.86, 46.64], [0.96, 8.71, 46.3], [-1.53, 8.72, 46.31], [-0.3, 6.22, 46.04], [-0.24, 11.05, 45.55], [-0.28, 9.42, 45.55], [-0.3, 6.07, 44.42], [3.0, 0.07, 44.42], [-0.29, 9.27, 43.92], [1.9, 11.15, 43.62], [-2.41, 11.16, 43.64], [-0.26, 11.42, 43.34], [-0.3, 8.04, 42.22], [0.98, 12.69, 41.94], [-1.49, 12.68, 41.92], [-0.27, 10.19, 41.64], [-0.28, 6.25, 41.14], [3.02, 0.24, 41.14], [-0.27, 10.04, 40.02], [-0.31, 8.42, 40.02], [3.02, 0.09, 39.52], [-1.49, 10.73, 39.21], [0.97, 10.75, 39.24], [-0.3, 6.63, 38.93], [-0.26, 12.01, 37.82], [0.93, 7.9, 37.54], [-1.53, 7.88, 37.52], [3.03, 1.01, 37.23], [-0.24, 10.22, 36.74], [-0.29, 8.59, 36.74], [3.03, 0.86, 35.61], [-0.27, 12.38, 35.61], [-0.29, 8.45, 35.09], [1.88, 10.34, 34.85], [-2.42, 10.31, 34.82], [-0.26, 10.59, 34.54], [-0.3, 7.22, 33.41], [0.98, 11.82, 33.17], [-1.52, 11.81, 33.12], [-0.17, 9.37, 32.68], [3.04, 0.98, 32.48], [-0.26, 12.5, 32.37], [-0.3, 9.19, 31.05], [-0.33, 7.55, 31.12], [-0.21, 12.38, 30.77], [-1.63, 9.82, 30.42], [0.91, 9.73, 30.0], [3.08, 1.19, 30.35], [3.08, 4.69, 50.69], [1.06, 4.9, 50.81], [5.11, 4.9, 50.8], [3.09, 6.69, 50.39], [3.06, 2.74, 50.04], [3.13, 9.83, 50.12], [3.1, 6.59, 48.8], [3.08, 4.92, 48.68], [3.12, 9.7, 48.43], [1.85, 7.23, 48.0], [4.35, 7.23, 48.0], [3.06, 3.03, 47.74], [3.1, 8.48, 46.64], [4.3, 4.32, 46.3], [1.82, 4.34, 46.31], [3.04, 1.84, 46.04], [3.11, 6.66, 45.55], [3.06, 5.04, 45.55], [3.04, 1.69, 44.42], [3.08, 8.83, 44.42], [3.06, 4.89, 43.92], [-1.53, 6.77, 43.62], [0.94, 6.78, 43.64], [3.09, 7.04, 43.34], [3.05, 3.66, 42.22], [4.33, 8.31, 41.94], [1.86, 8.3, 41.92], [3.08, 5.81, 41.64], [3.06, 1.87, 41.14], [3.1, 9.01, 41.14], [3.08, 5.66, 40.02], [3.03, 4.03, 40.02], [3.1, 8.86, 39.52], [1.85, 6.35, 39.21], [4.32, 6.36, 39.24], [3.04, 2.24, 38.93], [3.09, 7.62, 37.82], [4.28, 3.51, 37.54], [1.81, 3.5, 37.52], [3.12, 9.78, 37.23], [3.1, 5.83, 36.74], [3.05, 4.21, 36.74], [3.12, 9.62, 35.61], [3.07, 8.0, 35.61], [3.06, 4.07, 35.11], [5.23, 5.96, 34.81], [0.93, 5.93, 34.82], [3.09, 6.2, 34.54], [3.07, 2.83, 33.44], [4.33, 7.47, 33.09], [1.84, 7.4, 33.09], [3.11, 4.93, 32.77], [3.0, 9.76, 32.42], [3.06, 8.13, 32.33], [3.09, 4.76, 31.14], [3.14, 3.13, 31.09], [3.04, 8.05, 30.7], [1.76, 5.37, 30.42], [4.29, 5.55, 30.33], [3.23, 10.11, 30.31]], "relaxed_positions_A": [[2.39, 0.63, 6.79], [2.84, 3.06, 7.58], [-2.77, 13.02, 7.67], [5.25, 4.17, 7.23], [5.78, 0.91, 9.12], [3.32, 0.01, 9.21], [-0.79, 3.27, 9.29], [1.44, 4.01, 9.52], [4.84, 3.98, 11.25], [3.49, 13.14, 11.4], [2.59, 3.29, 11.42], [2.43, 0.93, 11.54], [1.61, 4.23, 13.34], [-0.82, 3.29, 13.49], [3.39, 0.0, 13.49], [5.63, 0.7, 13.64], [2.24, 0.7, 15.42], [2.57, 3.29, 15.58], [0.0, 0.0, 15.58], [5.0, 4.23, 15.73], [5.81, 0.94, 17.51], [1.75, 6.57, 17.66], [-0.82, 3.29, 17.66], [1.43, 3.99, 17.81], [4.81, 3.99, 19.6], [0.0, 0.0, 19.75], [2.57, 3.29, 19.75], [2.43, 0.94, 19.9], [1.61, 4.23, 21.68], [-0.82, 3.29, 21.83], [3.39, 0.0, 21.83], [5.63, 0.7, 21.98], [2.27, 0.61, 23.81], [2.75, 3.18, 23.77], [3.49, 13.12, 23.95], [5.09, 4.29, 24.01], [5.95, 0.93, 25.94], [1.76, 6.77, 25.79], [-0.61, 3.26, 25.8], [1.61, 4.19, 25.91], [5.17, 4.02, 27.79], [-0.22, 2.21, 29.23], [3.07, 3.1, 27.3], [2.11, 1.18, 27.88], [0.76, 7.2, 6.79], [1.21, 9.64, 7.58], [-1.13, 6.44, 7.67], [3.62, 10.74, 7.23], [4.15, 7.48, 9.12], [1.69, 6.58, 9.21], [-2.43, 9.84, 9.29], [-0.2, 10.58, 9.52], [3.21, 10.55, 11.25], [5.12, 6.57, 11.4], [0.96, 9.86, 11.42], [0.8, 7.51, 11.54], [-0.02, 10.8, 13.34], [-2.45, 9.86, 13.49], [1.75, 6.57, 13.49], [4.0, 7.28, 13.64], [0.61, 7.28, 15.42], [0.94, 9.86, 15.58], [-1.63, 6.57, 15.58], [3.37, 10.8, 15.73], [4.18, 7.51, 17.51], [0.12, 13.15, 17.66], [-2.45, 9.86, 17.66], [-0.2, 10.56, 17.81], [3.18, 10.56, 19.6], [-1.63, 6.57, 19.75], [0.94, 9.86, 19.75], [0.8, 7.51, 19.9], [-0.02, 10.8, 21.68], [-2.45, 9.86, 21.83], [1.75, 6.57, 21.83], [4.0, 7.28, 21.98], [0.53, 7.42, 23.67], [0.8, 10.0, 24.09], [5.1, 6.64, 23.98], [3.32, 10.76, 24.08], [4.24, 7.43, 26.06], [0.25, 13.1, 26.02], [4.24, 9.77, 26.03], [-0.36, 10.58, 26.54], [2.86, 10.61, 27.77], [2.85, 6.67, 29.25], [0.88, 9.42, 28.23], [0.54, 7.14, 28.02], [6.44, 0.28, 50.67], [4.42, 0.49, 50.78], [1.7, 0.49, 50.78], [-0.32, 2.28, 50.37], [3.16, 11.48, 50.02], [-0.29, 5.42, 50.1], [-0.32, 2.18, 48.78], [6.44, 0.51, 48.66], [-0.29, 5.29, 48.41], [5.21, 2.82, 47.98], [0.94, 2.82, 47.98], [3.15, 11.76, 47.72], [-0.31, 4.07, 46.62], [-2.37, 13.06, 46.28], [1.91, 13.08, 46.28], [3.14, 10.58, 46.02], [-0.3, 2.25, 45.53], [6.42, 0.63, 45.52], [3.14, 10.43, 44.4], [-0.33, 4.42, 44.4], [6.42, 0.48, 43.9], [1.83, 2.36, 43.6], [4.3, 2.37, 43.62], [-0.32, 2.63, 43.32], [3.15, 12.39, 42.2], [0.91, 3.9, 41.92], [5.22, 3.89, 41.9], [-0.33, 1.4, 41.62], [3.16, 10.6, 41.12], [-0.31, 4.6, 41.12], [6.44, 1.25, 40.0], [3.13, 12.77, 39.99], [-0.31, 4.45, 39.5], [5.22, 1.94, 39.19], [0.91, 1.95, 39.22], [3.14, 10.98, 38.91], [-0.32, 3.21, 37.8], [-2.39, 12.25, 37.52], [1.91, 12.24, 37.5], [-0.29, 5.36, 37.21], [-0.31, 1.42, 36.72], [3.15, 12.95, 36.72], [-0.29, 5.21, 35.59], [-0.34, 3.59, 35.59], [3.17, 12.79, 35.1], [1.81, 1.55, 34.84], [4.3, 1.54, 34.84], [-0.32, 1.79, 34.51], [3.12, 11.56, 33.43], [0.94, 3.04, 33.09], [5.24, 3.04, 33.09], [6.35, 0.53, 32.81], [-0.32, 5.36, 32.35], [-0.29, 3.73, 32.3], [6.42, 0.39, 31.18], [3.13, 11.9, 31.17], [-0.3, 3.61, 30.68], [5.2, 1.05, 30.31], [0.95, 1.09, 30.56], [-0.34, 5.67, 30.18], [-0.25, 9.04, 50.67], [-2.27, 9.25, 50.78], [1.78, 9.26, 50.78], [-0.24, 11.04, 50.37], [-0.27, 7.1, 50.02], [3.06, 1.04, 50.1], [-0.23, 10.94, 48.78], [-0.25, 9.28, 48.66], [3.06, 0.91, 48.41], [-1.48, 11.59, 47.98], [1.02, 11.58, 47.98], [-0.27, 7.38, 47.72], [-0.23, 12.83, 46.62], [0.97, 8.68, 46.28], [-1.51, 8.69, 46.28], [-0.29, 6.2, 46.02], [-0.22, 11.02, 45.53], [-0.27, 9.39, 45.52], [-0.29, 6.04, 44.4], [3.01, 0.04, 44.4], [-0.27, 9.24, 43.9], [1.91, 11.12, 43.6], [-2.39, 11.13, 43.62], [-0.24, 11.4, 43.32], [-0.28, 8.01, 42.2], [1.0, 12.67, 41.92], [-1.47, 12.65, 41.9], [-0.25, 10.16, 41.62], [-0.27, 6.22, 41.12], [3.03, 0.22, 41.12], [-0.25, 10.01, 40.0], [-0.3, 8.39, 39.99], [3.03, 0.06, 39.5], [-1.48, 10.71, 39.19], [0.99, 10.72, 39.22], [-0.28, 6.6, 38.91], [-0.24, 11.98, 37.8], [0.95, 7.87, 37.52], [-1.51, 7.85, 37.5], [3.05, 0.98, 37.21], [-0.23, 10.19, 36.72], [-0.28, 8.56, 36.72], [3.05, 0.83, 35.59], [-0.26, 12.35, 35.59], [-0.27, 8.42, 35.08], [1.89, 10.31, 34.85], [-2.4, 10.28, 34.81], [-0.24, 10.55, 34.5], [-0.29, 7.18, 33.37], [0.99, 11.79, 33.15], [-1.5, 11.78, 33.11], [-0.16, 9.34, 32.67], [3.04, 0.96, 32.48], [-0.25, 12.48, 32.35], [-0.29, 9.15, 31.04], [-0.32, 7.51, 31.12], [-0.17, 12.36, 30.75], [-1.62, 9.79, 30.42], [0.92, 9.71, 30.02], [3.11, 1.17, 30.3], [3.1, 4.66, 50.67], [1.07, 4.87, 50.78], [5.12, 4.88, 50.78], [3.1, 6.66, 50.37], [3.08, 2.72, 50.02], [3.14, 9.8, 50.1], [3.11, 6.56, 48.78], [3.1, 4.89, 48.66], [3.14, 9.67, 48.41], [1.86, 7.2, 47.98], [4.36, 7.2, 47.98], [3.07, 3.0, 47.72], [3.11, 8.45, 46.62], [4.32, 4.3, 46.28], [1.83, 4.31, 46.28], [3.06, 1.81, 46.02], [3.13, 6.64, 45.53], [3.08, 5.01, 45.52], [3.06, 1.66, 44.4], [3.09, 8.8, 44.4], [3.08, 4.86, 43.9], [-1.51, 6.74, 43.6], [0.95, 6.75, 43.62], [3.11, 7.01, 43.32], [3.07, 3.63, 42.2], [4.34, 8.28, 41.92], [1.88, 8.27, 41.9], [3.1, 5.78, 41.62], [3.08, 1.84, 41.12], [3.12, 8.98, 41.12], [3.1, 5.63, 40.0], [3.05, 4.01, 39.99], [3.11, 8.83, 39.5], [1.87, 6.32, 39.19], [4.34, 6.34, 39.22], [3.06, 2.22, 38.91], [3.1, 7.6, 37.8], [4.3, 3.49, 37.52], [1.83, 3.47, 37.5], [3.13, 9.75, 37.21], [3.12, 5.81, 36.72], [3.07, 4.18, 36.72], [3.13, 9.6, 35.59], [3.09, 7.97, 35.59], [3.08, 4.04, 35.09], [5.24, 5.93, 34.81], [0.95, 5.9, 34.81], [3.1, 6.16, 34.5], [3.09, 2.8, 33.41], [4.34, 7.44, 33.08], [1.85, 7.36, 33.08], [3.12, 4.91, 32.76], [3.01, 9.72, 32.43], [3.07, 8.1, 32.31], [3.1, 4.73, 31.13], [3.16, 3.1, 31.11], [3.06, 8.02, 30.68], [1.78, 5.34, 30.4], [4.31, 5.53, 30.35], [3.25, 10.08, 30.28]], "largest_force_eV_per_A": 0.053}, "notes_on_the_results": {"known_limit": "The crystals have begun to react or mix, which the values include, where atoms have lost at least half of their shortest bonds to their own crystal and are bonded to the other: 1 Mg of MgSiAs₂ (from As to O). Our DFT code often warns that a k-mesh, which is shifted off Γ, lacks the crystal's symmetry. For 107 bulk crystals with that warning, the HSE06 gaps were within 0.1 eV of VASP's. Its effect on the slabs is untested.", "warnings": ["The interface has rearranged, moving an atom of Mg in MgSiAs₂ by 2.6 Å. The work includes that, and another search could end elsewhere."]}, "run_times": ["structure search with the learned potential PET-MAD and D3 (268 atoms): 1,096 s on 16 vCPUs (AMD EPYC).", "r²SCAN+rVV10 potentials and edges of a bulk crystal in our DFT code, 2 runs (8 to 12 atoms): 7 to 14 s each on 16 vCPUs (AMD EPYC, Intel Xeon).", "HSE06 band edges of a bulk crystal in our DFT code, 2 runs (8 to 12 atoms): 16 to 29 s each on 16 vCPUs (AMD EPYC, Intel Xeon).", "r²SCAN+rVV10 relaxation of a slab in our DFT code, 3 runs (88 to 268 atoms): 147 to 4,258 s each on 16 vCPUs (AMD EPYC, Intel Xeon).", "r²SCAN+rVV10 single point of a slab in our DFT code, 3 runs (88 to 268 atoms): 59 to 440 s each on 16 vCPUs (AMD EPYC)."]}